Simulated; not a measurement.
{"formula": "Gd5Y11O24", "space_group": "P1", "property": "orbital make-up of the electronic states", "method": {"name": "r²SCAN, with Löwdin's projections of the states", "program": "our DFT code", "known_error": "In our tests on 61 crystals, our DFT code and VASP agreed within 0.05 eV on a centre and 1 point on a share nine times in ten, but another choice of orbitals often changes a share by 10 to 60% of itself, and typically moves a centre by 0.1 eV, or by 0.3 for an early metal's d and 0.7 for a metal's p."}, "notes": ["Our DFT code projects the states on free atoms' orbitals, made orthogonal by Löwdin's method, and our own script averages over energy, so counts and shares are approximate.", "A shell's centre is the mean energy of the middle 80% of its filled states, over all its element's atoms, and its marks are the means around their 10% and 90% points. Its count includes its share of the bonds, so a formally empty shell has one too.", "What a shell has below the lowest energy that is counted, as in the 2s bands of N, O and F, is left out, so its count can be short.", "r²SCAN puts Gd's filled 4f states about 3 eV too high, and its empty ones too low.", "Energies are from the valence-band top, and states are counted down to −12 eV. A shell may have gaps between its marks, so its centre is a mean and needn't be a level. Weight in a distant band can pull a mark far out, and the centre too.", "The shares of the highest filled and the lowest empty state are means over any states that are degenerate with them. Those within 0.3 eV can differ, since a flatter band nearby can outweigh that state.", "The d shells of Gd and Y are wide enough to take in part of the neighbours' states, so their weight in the filled states can be too high.", "These states are calculated without spin–orbit coupling, which would split Gd 4f.", "The remaining notes are on the crystal's structure and ground state.", "The gap in r²SCAN is typically 20 to 30% too narrow, by our tests.", "r²SCAN can choose the wrong magnetic order, or give one to a crystal that really has none."], "caution": "Some of these results are doubtful; see the notes after them.", "values": {"filled_shells": {"Gd 5d": {"electrons_per_atom": 1.2, "centre_eV": -2.05, "lower_mark_eV": -2.8, "upper_mark_eV": -0.9}, "Gd 4f": {"electrons_per_atom": 7.1, "centre_eV": -1.79, "lower_mark_eV": -2.2, "upper_mark_eV": -1.0}, "Y 4d": {"electrons_per_atom": 1.2, "centre_eV": -2.04, "lower_mark_eV": -2.8, "upper_mark_eV": -0.9}, "O 2p": {"electrons_per_atom": 4.9, "centre_eV": -1.5, "lower_mark_eV": -2.6, "upper_mark_eV": -0.4}}, "shares_within_0.3_eV_of_the_valence_band_top_percent": {"O 2p": 84, "Gd 4f": 10, "Y 4d": 2, "Gd 5d": 1, "the rest": 3}, "shares_within_0.3_eV_of_the_conduction_band_bottom_percent": {"Y 4d": 18, "Gd 4f": 15, "O 2p": 8, "Gd 5d": 6, "the rest": 54}, "shares_of_the_highest_filled_state_percent": {"O 2p": 85, "Gd 4f": 11, "Y 4d": 1, "the rest": 2}, "shares_of_the_lowest_empty_state_percent": {"Y 4d": 15, "Gd 4f": 11, "O 2p": 6, "Gd 5d": 5, "the rest": 64}, "other_spins_edge_below_the_valence_band_top_eV": 0.08, "other_spins_edge_above_the_conduction_band_bottom_eV": 0.02, "top_and_bottom_have_opposite_spins": true}, "structure": {"cell": {"a": 9.228, "b": 9.244, "c": 9.245, "alpha": 109.54, "beta": 109.39, "gamma": 109.44}, "sites": [["Gd", "1a", 0, 0, 0], ["Gd", "1a", 0.0315, 0.749, 0.2183], ["Gd", "1a", 0.3143, 0.7803, 0.0315], ["Gd", "1a", 0.7489, 0.2802, 0.9668], ["Gd", "1a", 0.8125, 0.7807, 0.5308], ["Y", "1a", 0.0319, 0.2493, 0.716], ["Y", "1a", 0.065, 0.5633, 0.5007], ["Y", "1a", 0.2503, 0.2829, 0.4686], ["Y", "1a", 0.2818, 0.0312, 0.7486], ["Y", "1a", 0.283, 0.5313, 0.2512], ["Y", "1a", 0.4971, 0.4965, 0.9981], ["Y", "1a", 0.5307, 0.8125, 0.7818], ["Y", "1a", 0.5318, 0.3134, 0.2823], ["Y", "1a", 0.5645, 0.0647, 0.4996], ["Y", "1a", 0.7793, 0.5295, 0.7479], ["Y", "1a", 0.782, 0.032, 0.2505], ["O", "1a", 0.011, 0.3024, 0.4891], ["O", "1a", 0.0134, 0.488, 0.2212], ["O", "1a", 0.0224, 0.0033, 0.2646], ["O", "1a", 0.0449, 0.8022, 0.4822], ["O", "1a", 0.0487, 0.7673, 0.9748], ["O", "1a", 0.055, 0.0452, 0.7913], ["O", "1a", 0.2385, 0.4962, 0.9794], ["O", "1a", 0.2532, 0.2635, 0.2114], ["O", "1a", 0.2717, 0.7927, 0.7793], ["O", "1a", 0.2926, 0.2701, 0.7174], ["O", "1a", 0.3157, 0.8015, 0.2938], ["O", "1a", 0.3243, 0.5628, 0.5211], ["O", "1a", 0.5089, 0.0179, 0.7049], ["O", "1a", 0.5105, 0.2914, 0.5208], ["O", "1a", 0.5167, 0.2577, 0.0189], ["O", "1a", 0.5449, 0.0649, 0.2408], ["O", "1a", 0.5501, 0.5704, 0.2779], ["O", "1a", 0.5549, 0.7594, 0.0105], ["O", "1a", 0.7365, 0.7567, 0.7376], ["O", "1a", 0.7474, 0.5405, 0.9865], ["O", "1a", 0.7709, 0.9916, 0.4775], ["O", "1a", 0.7888, 0.0697, 0.0213], ["O", "1a", 0.8123, 0.5172, 0.5094], ["O", "1a", 0.8236, 0.3031, 0.7574]], "relaxed_in": "r²SCAN", "starting_structure": "a guess, made by putting other elements into another crystal's structure, and relaxing or resizing it with learned potentials"}, "ground_state": {"method": "r²SCAN", "program": "our DFT code", "energy_above_hull_meV_per_atom": 1, "magnetic_order": "ferrimagnetic", "kind_of_order_is_decided_in_this_method": false}, "notes_on_the_results": {"notes": ["The rest of the states lies in shells that aren't named, such as most elements' outer s, or in no orbital, as between the atoms. At the conduction-band bottom it is so large that the named shells are a poor description. Most metals' empty p shells aren't projected on, so their neighbours' counts and shares take in part of that weight.", "The remaining notes are on the crystal's structure and ground state.", "The magnetic order is undecided, since the lowest states are too close to rank with confidence.", "The gap depends on the order: in r²SCAN and on the same k-points, another state, with opposed spins and no net moment, has a gap that is 0.05 eV wider."]}, "run_times": {"this_property": ["Our DFT code, r²SCAN single point with density of states (40 atoms, 4×4×4 k-mesh, 8×8×8 k-mesh for the density of states, spin-polarised): 24 min on 16 vCPUs (AMD EPYC)."]}}